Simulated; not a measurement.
{"series": "The slip by [1 0 0] on (0 0 1) in fluorite-type crystals", "what_changes": "the crystal", "about": "These values are gathered from the members' own records, and the series may have further members that aren't given here. A pair of members is compared in the methods that have both. The methods disagree on it if two put it in opposite orders, each by more than any stated margin, and it's otherwise too close to tell if one is within that margin. Signs are counted likewise. A percentage is null where the mean size is within the margin. Agreement between methods doesn't show that they're right.", "quantities": [{"quantity": "the highest energy on the straight path, in mJ/m²", "methods_and_checks": ["r²SCAN relaxed a member in the DFT code, with plane waves and PAW, and any other functional is a single point on that structure, scaled to its own volume but for HSE06 and TASK. The energy of slip hasn't been checked against measurements."], "members": [{"member": "CaF2", "r2SCAN": 942.0, "HSE06": 894.0, "PBEsol": 877.0, "LDA": 999.0}, {"member": "CoSi2", "r2SCAN": 2098.0, "PBEsol": 2000.0, "RPBE": 1750.0, "LDA": 2066.0}, {"member": "NiSi2", "r2SCAN": 1725.0, "PBEsol": 1591.0, "RPBE": 1443.0, "LDA": 1628.0}, {"member": "PtAl2", "r2SCAN": 1301.0, "PBEsol": 1262.0, "RPBE": 1128.0, "LDA": 1303.0}, {"member": "AuAl2", "r2SCAN": 1444.0, "PBEsol": 1356.0, "RPBE": 1182.0, "LDA": 1409.0}], "agreement": {"margin": 5.0, "all methods": {"on_each_member's_sign": {"agree": 5, "disagree": 0}, "on_each_pair's_order": {"agree": 10, "disagree": 0}}, "PBEsol against r2SCAN": {"on_each_member's_sign": {"agree": 5, "disagree": 0}, "on_each_pair's_order": {"agree": 10, "disagree": 0}, "mean_difference": -84.8, "mean_absolute_difference_as_percent_of_the_mean_size": 5.6, "mean_absolute_difference_in_changes_between_members_as_percent_of_their_mean_size": 8.2}, "LDA against r2SCAN": {"on_each_member's_sign": {"agree": 5, "disagree": 0}, "on_each_pair's_order": {"agree": 10, "disagree": 0}, "mean_difference": -21.0, "mean_absolute_difference_as_percent_of_the_mean_size": 3.0, "mean_absolute_difference_in_changes_between_members_as_percent_of_their_mean_size": 12.6}, "RPBE against r2SCAN": {"on_each_member's_sign": {"agree": 4, "disagree": 0}, "on_each_pair's_order": {"agree": 6, "disagree": 0}, "mean_difference": -266.0, "mean_absolute_difference_as_percent_of_the_mean_size": 16.2, "mean_absolute_difference_in_changes_between_members_as_percent_of_their_mean_size": 20.4}}}, {"quantity": "the highest energy on the path that relaxes sideways, in mJ/m²", "methods_and_checks": ["r²SCAN relaxed a member in the DFT code, with plane waves and PAW, and any other functional is a single point on that structure, scaled to its own volume but for HSE06 and TASK. The energy of slip hasn't been checked against measurements."], "members": [{"member": "CoSi2", "r2SCAN": 2030.0, "PBEsol": 1921.0, "RPBE": 1680.0, "LDA": 1987.0}, {"member": "NiSi2", "r2SCAN": 1595.0, "PBEsol": 1440.0, "RPBE": 1305.0, "LDA": 1487.0}], "agreement": {"margin": 5.0, "all methods": {"on_each_member's_sign": {"agree": 2, "disagree": 0}, "on_each_pair's_order": {"agree": 1, "disagree": 0}}, "PBEsol against r2SCAN": {"on_each_member's_sign": {"agree": 2, "disagree": 0}, "on_each_pair's_order": {"agree": 1, "disagree": 0}, "mean_difference": -132.0, "mean_absolute_difference_as_percent_of_the_mean_size": 7.3, "mean_absolute_difference_in_changes_between_members_as_percent_of_their_mean_size": 10.6}, "RPBE against r2SCAN": {"on_each_member's_sign": {"agree": 2, "disagree": 0}, "on_each_pair's_order": {"agree": 1, "disagree": 0}, "mean_difference": -320.0, "mean_absolute_difference_as_percent_of_the_mean_size": 17.7, "mean_absolute_difference_in_changes_between_members_as_percent_of_their_mean_size": 13.8}, "LDA against r2SCAN": {"on_each_member's_sign": {"agree": 2, "disagree": 0}, "on_each_pair's_order": {"agree": 1, "disagree": 0}, "mean_difference": -75.5, "mean_absolute_difference_as_percent_of_the_mean_size": 4.2, "mean_absolute_difference_in_changes_between_members_as_percent_of_their_mean_size": 14.9}}}]}